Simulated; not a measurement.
{"material": "F-43m ZnSe(110) on P4₂/mnm GeO₂(110)", "family": "junctions of semiconductors and insulators", "design": {"substrate": "GeO2", "film": "ZnSe", "fit": 1}, "method": "One abrupt interface between two stoichiometric slabs in vacuum, at 0 K, with the film strained to the substrate. Each crystal was relaxed beforehand in r²SCAN+rVV10 in VASP. The learned potential PET-MAD ranked its faces and endings, and with D3 chose the arrangement, and but for a ferromagnet set the film's thinning and inner displacements and each slab's far face, which DFT holds as they are. r²SCAN+rVV10 in our DFT code (PAW, 480 eV, dipole correction) relaxed up to 6 Å on each side of the interface, and the same atoms of each slab alone, for up to three pairs of endings. The values are those of the pair with the highest work of separation less what its two cuts cost in the potential. Band edges are those of the unstrained bulk crystals in HSE06, plus any spin–orbit shift from r²SCAN in VASP, lined up by the atoms' potentials in each slab's middle, and followed to the interface along any field there.", "check_against_measurements": {"summary": "The valence offsets were compared with published measurements on 103 pairs, whatever face was measured, and the conduction offsets on 40, many of them derived from measured gaps. They were 0.91 and 0.93 eV off (root mean square). Half of the valence offsets were within 0.38 eV, but 19 missed by over 1 eV, and the worst by 3.9 eV. Sorted afterwards, those with a face that is said to be made neutral by a partly filled plane, or with a warning of a field, did no better than predicting no change, and those with a gap of over 6 eV were about 1.2 eV off. The work and the dipole are unchecked. About a fifth of the library was added after this comparison: most of its magnets, ordered alloys and semimetals, every crystal of over 24 atoms, and those with Pr, Nd or a noble gas.", "properties": {"valence offset": {"bar": "missed, with a mean error in a change of 0.92 eV, against a bar of 0.35 and 1.76 for predicting no change", "least_change_taken_as_resolved": "0.95 eV"}, "conduction offset": {"bar": "missed, with a mean error in a change of 0.70 eV, against a bar of 0.35 and 1.42 for predicting no change", "least_change_taken_as_resolved": "0.95 eV"}}}, "known_limit": "Our DFT code often warns that a k-mesh, which is shifted off Γ, lacks the crystal's symmetry. For 107 bulk crystals with that warning, the HSE06 gaps were within 0.1 eV of VASP's. Its effect on the slabs is untested.", "warnings": ["Nothing tests whether the two crystals would react, or whether this interface could be grown. Other faces, endings or oxygen contents can give very different values."], "substrate": {"formula": "GeO2", "space_group": "P4_2/mnm", "lattice_lengths_A": [4.4, 4.4, 2.875], "face": "(110)", "cells_in_the_ending": 1, "outer_planes_before_relaxing": "O, Ge₂O₂ at 1.2 Å, O at 2.4 Å", "hse06_gap_eV": 3.75, "spin_orbit_coupling_included": true, "bare_ionisation_energy_eV": 9.35, "bare_electron_affinity_eV": 5.6}, "film": {"formula": "ZnSe", "space_group": "F-43m", "lattice_lengths_A": [5.645, 5.645, 5.645], "face": "(110)", "cells_in_the_ending": 1, "outer_planes_before_relaxing": "ZnSe, ZnSe at 2.0 Å", "hse06_gap_eV": 2.34, "spin_orbit_coupling_included": true, "bare_ionisation_energy_eV": 6.15, "bare_electron_affinity_eV": 3.81}, "fit": "3 cells of ZnSe(110) on 4 of GeO₂(110), with [001] along [001], in 71.6 Å² and 204 atoms; the film is strained by +3.9% and +1.9% in the plane and −1.6% along its normal", "values": {"valence_offset_eV": 3.23, "conduction_offset_eV": 1.82, "work_of_separation_J_per_m2": 0.31, "shortest_distance_across_A": 2.11, "interface_dipole_eV": 0.03, "alignment": "staggered (type II), with the lower conduction edge in GeO₂ and the higher valence edge in ZnSe"}, "standard_errors": {}, "definitions": {"valence_offset_eV": "The film's valence edge less the substrate's.", "conduction_offset_eV": "The film's conduction edge less the substrate's.", "work_of_separation_J_per_m2": "The energy to part the interface into two relaxed slabs, with the film still strained.", "shortest_distance_across_A": "The shortest distance between an atom of the substrate and one of the film.", "interface_dipole_eV": "How far joining raises the film's levels against the substrate's, from where a common vacuum level puts them."}, "search": ["the learned potential PET-MAD, with D3's dispersion, relaxed 32 placings, and has a work of separation of 0.33 J/m² for this one", "GeO₂ ends, before relaxing and in one cell of its face, in O, Ge₂O₂ at 1.2 Å, O at 2.4 Å", "ZnSe ends, before relaxing and in one cell of its face, in ZnSe, ZnSe at 2.0 Å"], "other_endings": [], "bonding": "shortest distance across 2.11 Å (Zn–O, the film's atom first); contacts within 1.17 times their covalent radii and 0.7 Å of both atoms' shortest: Zn–O 1.4 per nm² at 2.11 Å", "structure": {"cell_A": [[5.751, 0.0, 0.0], [0.0, 12.444, 0.0], [0.0, 0.0, 51.2]], "symbols": "O Ge Ge O O O O Ge Ge O O O O Ge Ge O O O O Ge Ge O O O O Ge Ge O O O O Ge Ge O O O O Ge Ge O O O O Ge Ge O O O O Ge Ge O O O O Ge Ge O O O O Ge Ge O O O O Ge Ge O O O O Ge Ge O O O O Ge Ge O O O O Ge Ge O O O O Ge Ge O O O O Ge Ge O O O O Ge Ge O O O O Ge Ge O O O O Ge Ge O O O O Ge Ge O O O O Ge Ge O O O O Ge Ge O O O O Ge Ge O O O Zn Se Zn Se Zn Se Zn Se Zn Se Zn Se Zn Se Zn Se Zn Se Zn Se Zn Se Zn Se Zn Se Zn Se Zn Se Zn Se Zn Se Zn Se Zn Se Zn Se Zn Se Zn Se Zn Se Zn Se Zn Se Zn Se Zn Se Zn Se Zn Se Zn Se", "substrate_atoms": 144, "positions_from_the_learned_potential_A": [[5.75, 0.0, 6.51], [5.75, 3.11, 7.9], [1.44, 12.44, 7.59], [1.44, 1.96, 7.61], [1.44, 4.26, 7.6], [0.0, 12.44, 8.95], [5.75, 3.11, 9.7], [5.75, 12.44, 10.83], [1.44, 3.11, 10.93], [1.44, 5.0, 10.88], [1.44, 1.22, 10.88], [0.0, 3.11, 12.09], [0.0, 0.0, 12.78], [0.0, 3.11, 13.99], [1.44, 0.0, 13.99], [1.44, 1.9, 13.99], [1.44, 4.32, 13.99], [0.0, 0.0, 15.2], [0.0, 3.11, 15.89], [0.0, 0.0, 17.1], [1.44, 3.11, 17.1], [1.44, 5.01, 17.1], [1.44, 1.21, 17.1], [0.0, 3.11, 18.31], [0.0, 0.0, 19.0], [5.75, 3.11, 20.24], [1.44, 0.0, 20.16], [1.44, 1.89, 20.22], [1.44, 4.34, 20.21], [5.75, 0.0, 21.4], [0.01, 3.12, 22.13], [0.0, 0.0, 23.18], [1.44, 3.11, 23.48], [1.44, 5.09, 23.51], [1.44, 1.14, 23.5], [5.74, 3.11, 24.55], [5.75, 6.22, 6.51], [5.75, 9.33, 7.9], [1.44, 6.22, 7.59], [1.44, 8.18, 7.61], [1.44, 10.48, 7.6], [0.0, 6.22, 8.95], [5.75, 9.33, 9.7], [5.75, 6.22, 10.83], [1.44, 9.33, 10.93], [1.44, 11.22, 10.88], [1.44, 7.44, 10.88], [0.0, 9.33, 12.09], [0.0, 6.22, 12.78], [0.0, 9.33, 13.99], [1.44, 6.22, 13.99], [1.44, 8.12, 13.99], [1.44, 10.54, 13.99], [0.0, 6.22, 15.2], [0.0, 9.33, 15.89], [0.0, 6.22, 17.1], [1.44, 9.33, 17.1], [1.44, 11.23, 17.1], [1.44, 7.43, 17.1], [0.0, 9.33, 18.31], [0.0, 6.22, 19.0], [5.75, 9.33, 20.25], [1.44, 6.22, 20.16], [1.43, 8.11, 20.24], [1.43, 10.55, 20.24], [5.75, 6.22, 21.4], [5.74, 9.34, 22.2], [0.0, 6.23, 23.18], [1.45, 9.33, 23.46], [1.43, 11.27, 23.44], [1.43, 7.4, 23.43], [0.01, 9.33, 24.65], [2.87, 0.0, 6.51], [2.87, 3.11, 7.9], [4.31, 12.44, 7.59], [4.31, 1.96, 7.61], [4.31, 4.26, 7.6], [2.88, 12.44, 8.95], [2.87, 3.11, 9.7], [2.87, 12.44, 10.83], [4.31, 3.11, 10.93], [4.31, 5.0, 10.88], [4.31, 1.22, 10.88], [2.88, 3.11, 12.09], [2.88, 0.0, 12.78], [2.88, 3.11, 13.99], [4.31, 0.0, 13.99], [4.31, 1.9, 13.99], [4.31, 4.32, 13.99], [2.88, 0.0, 15.2], [2.88, 3.11, 15.89], [2.88, 0.0, 17.1], [4.31, 3.11, 17.1], [4.31, 5.01, 17.1], [4.31, 1.21, 17.1], [2.88, 3.11, 18.31], [2.88, 0.0, 19.0], [2.87, 3.11, 20.24], [4.31, 0.01, 20.15], [4.31, 1.89, 20.22], [4.31, 4.33, 20.21], [2.88, 12.44, 21.41], [2.87, 3.12, 22.11], [2.87, 12.44, 23.21], [4.32, 3.11, 23.44], [4.32, 5.08, 23.48], [4.32, 1.15, 23.48], [2.9, 3.11, 24.53], [2.87, 6.22, 6.51], [2.87, 9.33, 7.9], [4.31, 6.22, 7.59], [4.31, 8.18, 7.61], [4.31, 10.48, 7.6], [2.88, 6.22, 8.95], [2.87, 9.33, 9.7], [2.87, 6.22, 10.83], [4.31, 9.33, 10.93], [4.31, 11.22, 10.88], [4.31, 7.44, 10.88], [2.88, 9.33, 12.09], [2.88, 6.22, 12.78], [2.88, 9.33, 13.99], [4.31, 6.22, 13.99], [4.31, 8.12, 13.99], [4.31, 10.54, 13.99], [2.88, 6.22, 15.2], [2.88, 9.33, 15.89], [2.88, 6.22, 17.1], [4.31, 9.33, 17.1], [4.31, 11.23, 17.1], [4.31, 7.43, 17.1], [2.88, 9.33, 18.31], [2.88, 6.22, 19.0], [2.88, 9.33, 20.24], [4.31, 6.21, 20.15], [4.32, 8.11, 20.24], [4.32, 10.55, 20.23], [2.88, 6.22, 21.41], [2.88, 9.34, 22.14], [2.87, 6.23, 23.21], [4.3, 9.33, 23.49], [4.32, 11.28, 23.52], [4.32, 7.39, 23.51], [2.87, 9.33, 24.58], [3.4, 3.12, 44.09], [4.48, 5.2, 44.69], [0.11, 1.05, 42.68], [1.5, 3.12, 42.61], [2.99, 3.12, 40.63], [4.39, 1.04, 40.66], [0.11, 1.04, 38.69], [1.5, 3.11, 38.69], [2.98, 3.11, 36.73], [4.38, 1.04, 36.73], [0.11, 1.04, 34.76], [1.5, 3.11, 34.76], [2.98, 3.11, 32.8], [4.38, 1.04, 32.8], [0.14, 1.0, 30.86], [1.48, 3.12, 30.92], [3.03, 3.12, 28.97], [4.33, 1.0, 28.97], [0.47, 1.05, 27.51], [1.54, 3.12, 27.14], [3.4, 7.27, 44.09], [4.48, 9.35, 44.69], [0.11, 5.2, 42.68], [1.5, 7.27, 42.61], [2.99, 7.27, 40.63], [4.39, 5.19, 40.66], [0.11, 5.19, 38.69], [1.5, 7.26, 38.69], [2.98, 7.26, 36.73], [4.38, 5.19, 36.73], [0.11, 5.19, 34.76], [1.5, 7.26, 34.76], [2.98, 7.26, 32.8], [4.38, 5.19, 32.8], [0.14, 5.23, 30.86], [1.53, 7.3, 30.81], [2.97, 7.35, 28.75], [4.33, 5.24, 28.97], [0.47, 5.2, 27.52], [1.58, 7.16, 26.78], [3.4, 11.42, 44.09], [4.48, 1.05, 44.69], [0.11, 9.35, 42.68], [1.5, 11.42, 42.61], [2.99, 11.42, 40.63], [4.39, 9.34, 40.66], [0.11, 9.33, 38.69], [1.5, 11.41, 38.69], [2.98, 11.41, 36.73], [4.38, 9.33, 36.73], [0.11, 9.33, 34.76], [1.5, 11.41, 34.76], [2.98, 11.41, 32.8], [4.38, 9.33, 32.8], [0.06, 9.34, 30.73], [1.53, 11.38, 30.81], [2.96, 11.33, 28.75], [4.45, 9.34, 28.65], [0.39, 9.34, 26.66], [1.58, 11.52, 26.78]], "relaxed_positions_A": [[5.75, 0.0, 6.51], [5.75, 3.11, 7.9], [1.44, 12.44, 7.59], [1.44, 1.96, 7.61], [1.44, 4.26, 7.6], [0.0, 12.44, 8.95], [5.75, 3.11, 9.7], [5.75, 12.44, 10.83], [1.44, 3.11, 10.93], [1.44, 5.0, 10.88], [1.44, 1.22, 10.88], [0.0, 3.11, 12.09], [0.0, 0.0, 12.78], [0.0, 3.11, 13.99], [1.44, 0.0, 13.99], [1.44, 1.9, 13.99], [1.44, 4.32, 13.99], [0.0, 0.0, 15.2], [0.0, 3.11, 15.89], [0.0, 0.0, 17.1], [1.44, 3.11, 17.1], [1.44, 5.01, 17.1], [1.44, 1.21, 17.1], [0.0, 3.11, 18.31], [0.0, 0.0, 19.0], [5.75, 3.11, 20.26], [1.44, 0.0, 20.18], [1.43, 1.89, 20.21], [1.44, 4.34, 20.21], [5.75, 0.01, 21.4], [-0.0, 3.11, 22.12], [-0.01, -0.01, 23.2], [1.44, 3.11, 23.5], [1.43, 5.08, 23.48], [1.43, 1.14, 23.48], [5.73, 3.11, 24.55], [5.75, 6.22, 6.51], [5.75, 9.33, 7.9], [1.44, 6.22, 7.59], [1.44, 8.18, 7.61], [1.44, 10.48, 7.6], [0.0, 6.22, 8.95], [5.75, 9.33, 9.7], [5.75, 6.22, 10.83], [1.44, 9.33, 10.93], [1.44, 11.22, 10.88], [1.44, 7.44, 10.88], [0.0, 9.33, 12.09], [0.0, 6.22, 12.78], [0.0, 9.33, 13.99], [1.44, 6.22, 13.99], [1.44, 8.12, 13.99], [1.44, 10.54, 13.99], [0.0, 6.22, 15.2], [0.0, 9.33, 15.89], [0.0, 6.22, 17.1], [1.44, 9.33, 17.1], [1.44, 11.23, 17.1], [1.44, 7.43, 17.1], [0.0, 9.33, 18.31], [0.0, 6.22, 19.0], [5.75, 9.33, 20.28], [1.44, 6.22, 20.18], [1.43, 8.11, 20.23], [1.43, 10.55, 20.23], [5.75, 6.22, 21.4], [5.73, 9.33, 22.18], [-0.0, 6.23, 23.2], [1.44, 9.33, 23.47], [1.42, 11.26, 23.38], [1.42, 7.41, 23.39], [-0.0, 9.33, 24.63], [2.87, 0.0, 6.51], [2.87, 3.11, 7.9], [4.31, 12.44, 7.59], [4.31, 1.96, 7.61], [4.31, 4.26, 7.6], [2.88, 12.44, 8.95], [2.87, 3.11, 9.7], [2.87, 12.44, 10.83], [4.31, 3.11, 10.93], [4.31, 5.0, 10.88], [4.31, 1.22, 10.88], [2.88, 3.11, 12.09], [2.88, 0.0, 12.78], [2.88, 3.11, 13.99], [4.31, 0.0, 13.99], [4.31, 1.9, 13.99], [4.31, 4.32, 13.99], [2.88, 0.0, 15.2], [2.88, 3.11, 15.89], [2.88, 0.0, 17.1], [4.31, 3.11, 17.1], [4.31, 5.01, 17.1], [4.31, 1.21, 17.1], [2.88, 3.11, 18.31], [2.88, 0.0, 19.0], [2.87, 3.11, 20.26], [4.31, 0.01, 20.18], [4.31, 1.89, 20.2], [4.31, 4.33, 20.2], [2.88, 12.44, 21.42], [2.87, 3.11, 22.11], [2.87, 12.43, 23.23], [4.31, 3.11, 23.46], [4.31, 5.08, 23.47], [4.31, 1.14, 23.47], [2.89, 3.11, 24.52], [2.87, 6.22, 6.51], [2.87, 9.33, 7.9], [4.31, 6.22, 7.59], [4.31, 8.18, 7.61], [4.31, 10.48, 7.6], [2.88, 6.22, 8.95], [2.87, 9.33, 9.7], [2.87, 6.22, 10.83], [4.31, 9.33, 10.93], [4.31, 11.22, 10.88], [4.31, 7.44, 10.88], [2.88, 9.33, 12.09], [2.88, 6.22, 12.78], [2.88, 9.33, 13.99], [4.31, 6.22, 13.99], [4.31, 8.12, 13.99], [4.31, 10.54, 13.99], [2.88, 6.22, 15.2], [2.88, 9.33, 15.89], [2.88, 6.22, 17.1], [4.31, 9.33, 17.1], [4.31, 11.23, 17.1], [4.31, 7.43, 17.1], [2.88, 9.33, 18.31], [2.88, 6.22, 19.0], [2.88, 9.33, 20.27], [4.31, 6.22, 20.18], [4.32, 8.11, 20.22], [4.32, 10.56, 20.22], [2.88, 6.22, 21.41], [2.87, 9.33, 22.14], [2.87, 6.23, 23.23], [4.29, 9.33, 23.5], [4.32, 11.27, 23.48], [4.32, 7.4, 23.48], [2.85, 9.33, 24.58], [3.43, 3.13, 44.02], [4.51, 5.2, 44.61], [0.13, 1.06, 42.6], [1.52, 3.13, 42.54], [3.02, 3.13, 40.56], [4.42, 1.05, 40.59], [0.13, 1.05, 38.62], [1.53, 3.12, 38.62], [3.01, 3.12, 36.65], [4.4, 1.04, 36.65], [0.13, 1.05, 34.69], [1.53, 3.12, 34.69], [3.01, 3.12, 32.73], [4.4, 1.04, 32.72], [0.16, 1.0, 30.81], [1.5, 3.12, 30.84], [3.07, 3.12, 28.95], [4.36, 1.0, 28.9], [0.49, 1.08, 27.44], [1.62, 3.12, 27.06], [3.43, 7.28, 44.02], [4.51, 9.35, 44.61], [0.13, 5.2, 42.6], [1.52, 7.28, 42.54], [3.02, 7.27, 40.56], [4.42, 5.2, 40.59], [0.13, 5.19, 38.62], [1.53, 7.27, 38.62], [3.01, 7.27, 36.65], [4.4, 5.19, 36.65], [0.13, 5.19, 34.69], [1.53, 7.27, 34.69], [3.01, 7.27, 32.73], [4.4, 5.19, 32.72], [0.17, 5.24, 30.81], [1.54, 7.31, 30.73], [2.99, 7.32, 28.69], [4.36, 5.23, 28.9], [0.49, 5.16, 27.45], [1.6, 7.14, 26.68], [3.43, 11.43, 44.02], [4.51, 1.06, 44.61], [0.13, 9.35, 42.6], [1.52, 11.42, 42.54], [3.02, 11.42, 40.56], [4.42, 9.35, 40.59], [0.13, 9.34, 38.62], [1.53, 11.41, 38.62], [3.01, 11.42, 36.65], [4.4, 9.34, 36.65], [0.13, 9.34, 34.69], [1.53, 11.41, 34.69], [3.01, 11.42, 32.73], [4.4, 9.34, 32.72], [0.07, 9.34, 30.69], [1.54, 11.37, 30.73], [2.98, 11.36, 28.69], [4.45, 9.34, 28.59], [0.4, 9.34, 26.7], [1.6, 11.54, 26.67]], "largest_force_eV_per_A": 0.2}, "run_times": ["structure search with the learned potential PET-MAD and D3 (204 atoms): 546 s on 16 vCPUs (Intel Xeon).", "r²SCAN+rVV10 potentials and edges of a bulk crystal in our DFT code, 2 runs (2 to 6 atoms): 4 to 5 s each on 16 vCPUs (AMD EPYC, Intel Xeon).", "HSE06 band edges of a bulk crystal in our DFT code, 2 runs (2 to 6 atoms): 5 to 6 s each on 16 vCPUs (AMD EPYC).", "r²SCAN+rVV10 relaxation of a slab in our DFT code, 3 runs (60 to 204 atoms): 46 to 1,288 s each on 16 vCPUs (AMD EPYC).", "r²SCAN+rVV10 single point of a slab in our DFT code, 3 runs (60 to 204 atoms): 57 to 222 s each on 16 vCPUs (AMD EPYC, Intel Xeon)."]}